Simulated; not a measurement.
{"series": "A film of a polar (Pca2₁) fluorite-type crystal (001), 8 cation planes thick, at the polar bulk's lattice, between Rh(110) electrodes, polarised upwards, with one O moved from the film's outermost layer into the electrode at the bottom face", "what_changes": "the film", "about": "These values are gathered from the members' own records, and the series may have further members that aren't given here. A pair of members is compared in the methods that have both. The methods disagree on it if two put it in opposite orders, each by more than any stated margin, and it's otherwise too close to tell if one is within that margin. Signs are counted likewise. A percentage is null where the mean size is within the margin. Agreement between methods doesn't show that they're right.", "quantities": [{"quantity": "the energy to make the defect, in eV", "methods_and_checks": ["Each is a shorted, periodic stack at 0 K, relaxed in r²SCAN+rVV10 in VASP from one domain, with interfaces that the learned potential PET-MAD proposed. The other methods are single points on that structure. The electrodes are strained onto the film, by amounts and in cells that can differ between members. An alloy is one ordered arrangement. A stack with an electrode of pure Fe, Co or Ni has collinear spin, and any other has no spin, even if it's magnetic. A defect can trade electrons with the electrodes, and a charged one is then a sheet of charge, which can cost more than a dilute one would. Against measurements of which electrode takes more oxygen from Hf₀.₅Zr₀.₅O₂, three of four pairs are in the right order, which just misses our mark. TiN rightly comes before RuO₂, Mo and Pt, but W wrongly comes after Pt, by 0.3 eV (9%). Faces of nearly the same energy can have very different barriers, and the search can miss a lower one. Between HfO₂, Hf₀.₅Zr₀.₅O₂ and ZrO₂ on one electrode, beyond the usual shift between those films, 30% of the barriers differed by over 0.25 eV (14% of their mean), and the worst by 2.5 eV, which can reverse the change on switching. So such a difference may come from the face that was found, and not from the film or electrode."], "members": [{"member": "HfO₂", "note": "There is one in 79 Å², and the emptied site is -1.4 Å above the bottom cation plane and the atom is -3.6 Å above the bottom cation plane. Its cell has 79 Å², with an electrode strained by up to 3%. It has doubts on a distorted electrode.", "r²SCAN+rVV10": 3.11, "PBEsol": 2.88, "LDA": 2.78, "RPBE": 3.07}, {"member": "Hf₀.₅Zr₀.₅O₂", "note": "There is one in 79 Å², and the emptied site is -1.1 Å above the bottom cation plane and the atom is -3.8 Å above the bottom cation plane. Its cell has 79 Å², with an electrode strained by up to 2%. It has doubts on large moves of the atoms near its defect.", "r²SCAN+rVV10": 2.96, "PBEsol": 3.02, "LDA": 2.85, "RPBE": 3.4}], "agreement": {"margin": 0.05, "all methods": {"on_each_member's_sign": {"agree": 2, "disagree": 0}, "on_each_pair's_order": {"agree": 0, "disagree": 1}}, "PBEsol against r²SCAN+rVV10": {"on_each_member's_sign": {"agree": 2, "disagree": 0}, "on_each_pair's_order": {"agree": 0, "disagree": 1}, "mean_difference": -0.085, "mean_absolute_difference_as_percent_of_the_mean_size": 4.8, "mean_absolute_difference_in_changes_between_members_as_percent_of_their_mean_size": 193.3}, "LDA against r²SCAN+rVV10": {"on_each_member's_sign": {"agree": 2, "disagree": 0}, "on_each_pair's_order": {"agree": 0, "disagree": 1}, "mean_difference": -0.22, "mean_absolute_difference_as_percent_of_the_mean_size": 7.2, "mean_absolute_difference_in_changes_between_members_as_percent_of_their_mean_size": 146.7}, "RPBE against r²SCAN+rVV10": {"on_each_member's_sign": {"agree": 2, "disagree": 0}, "on_each_pair's_order": {"agree": 0, "disagree": 1}, "mean_difference": 0.2, "mean_absolute_difference_as_percent_of_the_mean_size": 7.9, "mean_absolute_difference_in_changes_between_members_as_percent_of_their_mean_size": 320.0}}}]}